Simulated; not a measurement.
{"material": "P-3m1 MgBe₂N₂(10-11) on I4/mmm Ba₃In₂O₆(001)", "family": "junctions of semiconductors and insulators", "design": {"substrate": "Ba3In2O6", "film": "MgBe2N2", "fit": 1}, "method": "One abrupt interface between two stoichiometric slabs in vacuum, at 0 K, with the film strained to the substrate. Indices are on the axes of each space group's standard setting. Each crystal was relaxed beforehand in r²SCAN+rVV10 in VASP. The learned potential PET-MAD ranked its faces and endings, and with D3 chose the arrangement, and but for magnetic metals and some other magnets set the film's thinning and inner displacements and each slab's far face, which DFT holds as they are. r²SCAN+rVV10 in our DFT code (PAW, 480 eV, dipole correction) relaxed up to 6 Å on each side of the interface, and the same atoms of each slab alone, for up to three pairs of endings. The values are those of the pair with the highest work of separation less the cost of its two cuts, which is the potential's less what the bare slabs gain in DFT. Band edges are those of the unstrained bulk crystals in HSE06, plus any spin–orbit shift from r²SCAN in VASP, lined up by the atoms' potentials in each slab's middle, and followed to the interface along any field there.", "check_against_measurements": {"summary": "The valence offsets were compared with published measurements on 103 pairs, whatever face was measured, and the conduction offsets on 40, many of them derived from measured gaps. They were 0.91 and 0.93 eV off (root mean square). Half of the valence offsets were within 0.38 eV, but 19 missed by over 1 eV, and the worst by 3.9 eV. Sorted afterwards, those with a face that is said to be made neutral by a partly filled plane, or with a warning of a field, did no better than predicting no change, and those with a gap of over 6 eV were about 1.2 eV off. The work and the dipole are unchecked. About a fifth of the library was added after this comparison: most of its magnets, ordered alloys and semimetals, every crystal of over 24 atoms, and those with Pr, Nd or a noble gas.", "properties": {"valence offset": {"bar": "missed, with a mean error in a change of 0.92 eV, against a bar of 0.35 and 1.76 for predicting no change", "least_change_taken_as_resolved": "0.95 eV"}, "conduction offset": {"bar": "missed, with a mean error in a change of 0.70 eV, against a bar of 0.35 and 1.42 for predicting no change", "least_change_taken_as_resolved": "0.95 eV"}}}, "known_limit": "Our DFT code often warns that a k-mesh, which is shifted off Γ, lacks the crystal's symmetry. For 107 bulk crystals with that warning, the HSE06 gaps were within 0.1 eV of VASP's. Its effect on the slabs is untested.", "warnings": ["Nothing tests how far the two crystals would react in time, or whether this interface could be grown. Other faces, endings or oxygen contents can give very different values."], "caution": "Some of these results are doubtful; see the notes after them.", "substrate": {"formula": "Ba3In2O6", "space_group": "I4/mmm", "lattice_lengths_A": [4.193, 4.193, 21.545], "face": "(001)", "cells_in_the_ending": 1, "outer_planes_before_relaxing": "O, Ba at 0.3 Å, In at 2.1 Å, O₂ at 2.5 Å", "on_the_relaxed_bare_face": "each element's outermost atom lies at a depth of 0.0 Å for O, 0.3 Å for Ba and 2.0 Å for In", "hse06_gap_eV": 2.12, "r2scan_rvv10_gap_without_spin_orbit_coupling_eV": 1.33, "spin_orbit_coupling_included": true, "bare_ionisation_energy_eV": 5.02, "bare_electron_affinity_eV": 2.9}, "film": {"formula": "MgBe2N2", "space_group": "P-3m1", "lattice_lengths_A": [2.937, 2.937, 5.053], "face": "(10-11)", "cells_in_the_ending": 1, "outer_planes_before_relaxing": "Be, MgN₂ at 0.7 Å, Be at 1.3 Å, Be at 2.3 Å", "on_the_relaxed_bare_face": "each element's outermost atom lies at a depth of 0.0 Å for Be, 0.3 Å for N and 0.4 Å for Mg", "note": "The lattice lengths are the unstrained crystal's, and the bare levels the strained film's.", "hse06_gap_eV": 5.43, "r2scan_rvv10_gap_without_spin_orbit_coupling_eV": 4.77, "spin_orbit_coupling_included": false, "bare_ionisation_energy_eV": 4.99, "bare_electron_affinity_eV": -0.44}, "fit": "4 cells of MgBe₂N₂(10-11) on 4 of Ba₃In₂O₆(001), with [1-210] along [1-10], in 70.3 Å² and 272 atoms; the film is strained by +4.8% and +0.9% in the plane and −1.2% along its normal", "values": {"valence_offset_eV": 1.62, "conduction_offset_eV": 4.93, "work_of_separation_J_per_m2": 1.02, "shortest_distance_across_A": 1.64, "interface_dipole_eV": 1.59, "alignment": "staggered (type II), with the lower conduction edge in Ba₃In₂O₆ and the higher valence edge in MgBe₂N₂"}, "standard_errors": {"valence_offset_eV": 0.2, "conduction_offset_eV": 0.2, "interface_dipole_eV": 0.2}, "definitions": {"valence_offset_eV": "The film's valence edge less the substrate's.", "conduction_offset_eV": "The film's conduction edge less the substrate's.", "work_of_separation_J_per_m2": "The energy to part the interface into two relaxed slabs, with the film still strained.", "shortest_distance_across_A": "The shortest distance between an atom of the substrate and one of the film.", "interface_dipole_eV": "How far joining raises the film's levels against the substrate's, from where a common vacuum level puts them.", "standard_errors": "Rough allowances for tied endings, a field in a slab, charge in r²SCAN's bands or a semimetal's gap on the k-mesh. They aren't statistical, and leave out the method's own error."}, "search": ["the learned potential PET-MAD, with D3's dispersion, relaxed 32 placings, and has a work of separation of 1.35 J/m² for this one", "Ba₃In₂O₆ ends, before relaxing and in one cell of its face, in O, Ba at 0.3 Å, In at 2.1 Å, O₂ at 2.5 Å", "MgBe₂N₂ ends, before relaxing and in one cell of its face, in Be, MgN₂ at 0.7 Å, Be at 1.3 Å, Be at 2.3 Å"], "other_endings": [], "bonding": "shortest distance across 1.64 Å (Be–O, the film's atom first); contacts within 1.17 times their covalent radii and 0.7 Å of both atoms' shortest: Be–O 2.8 per nm² at 1.64 Å, Mg–O 2.8 per nm² at 2.06 Å, Be–Ba 2.8 per nm² at 2.76 Å, N–Ba 5.7 per nm² at 2.91–3.22 Å, Mg–Ba 2.8 per nm² at 3.10 Å", "structure": {"cell_A": [[4.193, 4.193, 0.0], [-8.385, 8.385, 0.0], [0.0, 0.0, 60.48]], "symbols": "O Ba In O O Ba O O In Ba O O Ba In O O Ba O O In Ba O O Ba In O O Ba O O In Ba O O Ba In O O Ba O O In Ba O O Ba In O O Ba O O In Ba O O Ba In O O Ba O O In Ba O O Ba In O O Ba O O In Ba O O Ba In O O Ba O O In Ba O O Ba In O O Ba O O In Ba O O Ba In O O Ba O O In Ba O O Ba In O O Ba O O In Ba O O Ba In O O Ba O O In Ba O Be N Mg N Be Be N Mg N Be Be N Mg N Be Be N Mg N Be Be N Mg N Be Be N Mg N Be Be N Mg N Be Be N Mg N Be Be N Mg N Be Be N Mg N Be Be N Mg N Be Be N Mg N Be Be N Mg N Be Be N Mg N Be Be N Mg N Be Be N Mg N Be Be N Mg N Be Be N Mg N Be Be N Mg N Be Be N Mg N Be Be N Mg N Be Be N Mg N Be Be N Mg N Be Be N Mg N Be Be N Mg N Be Be N Mg N Be Be N Mg N Be Be N Mg N Be", "substrate_atoms": 132, "positions_from_the_learned_potential_A": [[-2.1, 6.29, 7.04], [0.0, 8.38, 7.36], [-2.1, 6.29, 9.1], [-2.1, 4.19, 9.5], [-4.19, 6.29, 9.49], [-0.0, 8.38, 11.31], [-2.1, 4.19, 13.12], [-4.19, 6.29, 13.12], [-2.1, 6.29, 13.51], [-4.19, 4.19, 15.26], [-2.1, 6.29, 15.6], [-4.19, 4.19, 17.8], [-2.1, 6.29, 18.14], [-0.0, 8.39, 19.89], [-4.19, 6.29, 20.28], [-2.1, 4.19, 20.28], [-2.1, 6.29, 22.09], [-4.19, 6.29, 23.89], [-2.1, 4.19, 23.89], [-4.19, 4.19, 24.29], [-2.1, 6.29, 26.03], [-0.0, 8.39, 26.37], [-2.1, 6.29, 28.58], [-4.19, 4.19, 28.91], [-2.1, 6.29, 30.66], [-2.1, 4.19, 31.05], [-4.19, 6.29, 31.05], [-0.02, 8.37, 32.81], [-2.15, 4.12, 34.69], [-4.2, 6.29, 34.58], [-2.14, 6.23, 35.05], [-0.03, 8.33, 36.73], [-2.46, 6.07, 37.12], [-6.29, 6.29, 7.04], [-4.19, 8.38, 7.36], [-6.29, 6.29, 9.1], [-2.1, 8.39, 9.5], [-4.19, 10.48, 9.49], [-4.19, 8.38, 11.31], [-2.1, 8.39, 13.12], [-4.19, 10.48, 13.12], [-6.29, 6.29, 13.51], [-4.19, 8.39, 15.26], [-2.1, 10.48, 15.6], [-4.19, 8.39, 17.8], [-2.1, 10.48, 18.14], [-4.19, 8.39, 19.89], [-4.19, 10.48, 20.28], [-2.1, 8.39, 20.28], [-2.1, 10.48, 22.09], [-4.19, 10.48, 23.89], [-2.1, 8.39, 23.89], [-4.19, 8.39, 24.29], [-2.1, 10.48, 26.03], [-4.19, 8.39, 26.37], [-6.29, 6.29, 28.58], [-4.19, 8.39, 28.91], [-2.1, 10.48, 30.66], [-2.1, 8.39, 31.05], [-4.19, 10.48, 31.05], [-4.18, 8.4, 32.81], [-2.12, 8.37, 34.87], [-4.13, 10.53, 34.69], [-6.25, 6.33, 35.06], [-4.12, 8.32, 36.72], [-6.12, 6.61, 37.12], [2.09, 2.1, 7.04], [-4.19, 12.58, 7.36], [2.1, 2.1, 9.1], [-6.29, 8.39, 9.5], [-0.0, 2.1, 9.49], [-4.19, 12.58, 11.31], [-6.29, 8.39, 13.12], [0.0, 2.1, 13.12], [2.1, 2.1, 13.51], [0.0, 0.0, 15.26], [2.1, 2.1, 15.6], [-8.39, 8.39, 17.8], [2.1, 2.1, 18.14], [4.19, 4.19, 19.89], [0.0, 2.1, 20.28], [-6.29, 8.39, 20.28], [2.1, 2.1, 22.09], [0.0, 2.1, 23.89], [-6.29, 8.39, 23.89], [-8.39, 8.39, 24.29], [2.1, 2.1, 26.03], [4.19, 4.19, 26.37], [2.1, 2.1, 28.58], [0.0, 0.0, 28.91], [2.1, 2.1, 30.66], [-6.29, 8.39, 31.05], [0.0, 2.1, 31.05], [-8.37, 8.4, 32.81], [-6.23, 8.46, 34.69], [0.01, 2.12, 34.87], [-6.23, 10.52, 35.05], [-8.33, 8.41, 36.73], [2.31, 2.46, 37.12], [-2.1, 2.1, 7.04], [0.0, 4.19, 7.36], [-2.1, 2.1, 9.1], [2.1, 4.19, 9.5], [-0.0, 6.29, 9.49], [-0.0, 4.19, 11.31], [2.1, 4.19, 13.12], [0.0, 6.29, 13.12], [-2.1, 2.1, 13.51], [0.0, 4.19, 15.26], [2.1, 6.29, 15.6], [0.0, 4.19, 17.8], [2.1, 6.29, 18.14], [-0.0, 4.19, 19.89], [0.0, 6.29, 20.28], [2.1, 4.19, 20.28], [2.1, 6.29, 22.09], [0.0, 6.29, 23.89], [2.1, 4.19, 23.89], [0.0, 4.19, 24.29], [2.1, 6.29, 26.03], [-0.0, 4.19, 26.37], [-2.1, 2.1, 28.58], [0.0, 4.19, 28.91], [2.1, 6.29, 30.66], [2.1, 4.19, 31.05], [0.0, 6.29, 31.05], [-0.01, 4.18, 32.81], [2.1, 4.2, 34.58], [-0.07, 6.23, 34.69], [2.06, 6.25, 35.07], [0.06, 4.13, 36.72], [1.76, 6.11, 37.12], [-5.49, 10.73, 53.44], [1.29, 1.84, 53.18], [1.07, 4.17, 53.08], [-4.33, 9.56, 52.85], [-5.9, 9.03, 52.32], [1.03, 2.11, 51.46], [1.5, 3.74, 50.93], [-0.77, 3.91, 50.77], [-6.2, 9.33, 50.61], [-5.73, 10.96, 50.1], [1.24, 4.0, 49.22], [-0.39, 3.54, 48.69], [-5.81, 8.95, 48.54], [2.39, 2.83, 48.4], [0.76, 2.37, 47.86], [-0.66, 3.8, 46.98], [-5.43, 8.58, 46.44], [-5.61, 10.85, 46.3], [0.5, 2.63, 46.15], [0.96, 4.27, 45.62], [-5.7, 8.84, 44.73], [-5.23, 10.48, 44.2], [0.88, 2.26, 44.05], [0.7, 4.53, 43.91], [-4.08, 9.31, 43.38], [-5.51, 10.72, 42.48], [1.25, 1.88, 41.97], [1.08, 4.18, 41.8], [-4.35, 9.56, 41.7], [-6.0, 9.05, 41.14], [0.99, 2.21, 40.24], [1.39, 3.77, 39.68], [-4.03, 9.18, 39.71], [-6.21, 9.29, 39.45], [-5.87, 10.83, 38.72], [-0.25, 7.58, 53.44], [-1.85, 7.08, 53.18], [-2.07, 9.41, 53.08], [0.91, 6.42, 52.85], [-0.65, 5.89, 52.32], [-2.12, 7.35, 51.46], [-1.65, 8.98, 50.93], [-3.91, 9.15, 50.77], [-0.96, 6.19, 50.61], [-0.49, 7.82, 50.1], [-1.91, 9.24, 49.22], [-3.54, 8.78, 48.69], [-0.57, 5.81, 48.54], [-0.75, 8.07, 48.4], [-2.38, 7.61, 47.86], [-3.8, 9.04, 46.98], [-0.19, 5.44, 46.44], [-0.37, 7.7, 46.3], [-2.65, 7.87, 46.15], [-2.18, 9.51, 45.62], [-0.46, 5.7, 44.73], [0.01, 7.33, 44.2], [-2.27, 7.5, 44.05], [-2.45, 9.77, 43.91], [1.16, 6.16, 43.38], [-0.24, 7.6, 42.49], [-1.88, 7.13, 41.97], [-2.01, 9.4, 41.79], [0.91, 6.45, 41.71], [-0.68, 5.99, 41.14], [-2.22, 7.39, 40.24], [-1.59, 8.94, 39.73], [1.55, 5.99, 39.11], [-0.92, 6.2, 39.45], [-0.39, 7.75, 39.45], [-7.59, 8.63, 53.44], [3.39, 3.94, 53.18], [-1.03, 2.07, 53.08], [-6.42, 7.46, 52.85], [-3.8, 11.13, 52.32], [3.12, 4.21, 51.46], [-0.6, 1.64, 50.93], [1.33, 6.01, 50.77], [-4.1, 11.43, 50.61], [-7.83, 8.87, 50.1], [-0.86, 1.91, 49.22], [1.7, 5.64, 48.69], [-3.72, 11.05, 48.54], [0.3, 0.74, 48.4], [2.86, 4.47, 47.86], [1.44, 5.9, 46.98], [-3.34, 10.68, 46.44], [-7.71, 8.75, 46.3], [2.59, 4.73, 46.15], [-1.14, 2.17, 45.62], [-3.6, 10.94, 44.73], [-7.33, 8.38, 44.2], [2.97, 4.36, 44.05], [-1.4, 2.43, 43.91], [-6.18, 7.21, 43.38], [-7.6, 8.62, 42.49], [3.32, 3.96, 41.97], [-1.02, 2.0, 41.79], [-6.46, 7.47, 41.71], [-3.87, 11.19, 41.14], [2.98, 4.14, 40.2], [-0.56, 1.58, 39.73], [-5.99, 6.83, 39.11], [-4.17, 11.41, 39.42], [-7.76, 8.77, 39.45], [-2.35, 5.49, 53.44], [-3.95, 4.99, 53.18], [-4.17, 7.31, 53.08], [-1.18, 4.32, 52.85], [-2.75, 3.79, 52.32], [-4.21, 5.25, 51.46], [-3.74, 6.88, 50.93], [-6.01, 7.06, 50.77], [-3.05, 4.09, 50.61], [-2.58, 5.72, 50.1], [-4.0, 7.15, 49.22], [-5.64, 6.69, 48.69], [-2.67, 3.71, 48.54], [-2.85, 5.98, 48.4], [-4.48, 5.52, 47.86], [-5.9, 6.95, 46.98], [-2.29, 3.34, 46.44], [-2.47, 5.61, 46.3], [-4.74, 5.78, 46.15], [-4.28, 7.41, 45.62], [-2.55, 3.6, 44.73], [-2.09, 5.24, 44.2], [-4.36, 5.41, 44.05], [-4.54, 7.67, 43.91], [-0.94, 4.07, 43.38], [-2.34, 5.51, 42.48], [-3.96, 5.06, 41.97], [-4.19, 7.3, 41.8], [-1.18, 4.34, 41.7], [-2.81, 3.86, 41.14], [-4.15, 5.4, 40.2], [-3.78, 6.99, 39.67], [-0.8, 4.02, 39.71], [-3.03, 4.15, 39.42], [-2.46, 5.87, 38.72]], "relaxed_positions_A": [[-2.1, 6.29, 7.04], [0.0, 8.38, 7.36], [-2.1, 6.29, 9.1], [-2.1, 4.19, 9.5], [-4.19, 6.29, 9.49], [-0.0, 8.38, 11.31], [-2.1, 4.19, 13.12], [-4.19, 6.29, 13.12], [-2.1, 6.29, 13.51], [-4.19, 4.19, 15.26], [-2.1, 6.29, 15.6], [-4.19, 4.19, 17.8], [-2.1, 6.29, 18.14], [0.0, 8.39, 19.89], [-4.19, 6.29, 20.28], [-2.1, 4.19, 20.28], [-2.1, 6.29, 22.09], [-4.19, 6.29, 23.89], [-2.1, 4.19, 23.89], [-4.19, 4.19, 24.29], [-2.1, 6.29, 26.03], [0.0, 8.39, 26.37], [-2.1, 6.29, 28.58], [-4.19, 4.19, 28.91], [-2.1, 6.29, 30.66], [-2.1, 4.19, 31.05], [-4.19, 6.29, 31.05], [-0.03, 8.36, 32.84], [-2.15, 4.12, 34.64], [-4.21, 6.29, 34.54], [-2.15, 6.22, 35.05], [-0.05, 8.33, 36.77], [-2.47, 6.07, 37.11], [-6.29, 6.29, 7.04], [-4.19, 8.38, 7.36], [-6.29, 6.29, 9.1], [-2.1, 8.39, 9.5], [-4.19, 10.48, 9.49], [-4.19, 8.38, 11.31], [-2.1, 8.39, 13.12], [-4.19, 10.48, 13.12], [-6.29, 6.29, 13.51], [-4.19, 8.39, 15.26], [-2.1, 10.48, 15.6], [-4.19, 8.39, 17.8], [-2.1, 10.48, 18.14], [-4.19, 8.39, 19.89], [-4.19, 10.48, 20.28], [-2.1, 8.39, 20.28], [-2.1, 10.48, 22.09], [-4.19, 10.48, 23.89], [-2.1, 8.39, 23.89], [-4.19, 8.39, 24.29], [-2.1, 10.48, 26.03], [-4.19, 8.39, 26.37], [-6.29, 6.29, 28.58], [-4.19, 8.39, 28.91], [-2.1, 10.48, 30.66], [-2.1, 8.39, 31.05], [-4.19, 10.48, 31.05], [-4.18, 8.4, 32.84], [-2.13, 8.37, 34.85], [-4.12, 10.53, 34.64], [-6.26, 6.33, 35.06], [-4.13, 8.31, 36.75], [-6.11, 6.62, 37.11], [2.09, 2.1, 7.04], [-4.19, 12.58, 7.36], [2.1, 2.1, 9.1], [-6.29, 8.39, 9.5], [-0.0, 2.1, 9.49], [-4.19, 12.58, 11.31], [-6.29, 8.39, 13.12], [0.0, 2.1, 13.12], [2.1, 2.1, 13.51], [0.0, 0.0, 15.26], [2.1, 2.1, 15.6], [-8.39, 8.39, 17.8], [2.1, 2.1, 18.14], [4.19, 4.19, 19.89], [0.0, 2.1, 20.28], [-6.29, 8.39, 20.28], [2.1, 2.1, 22.09], [0.0, 2.1, 23.89], [-6.29, 8.39, 23.89], [-8.39, 8.39, 24.29], [2.1, 2.1, 26.03], [4.19, 4.19, 26.37], [2.1, 2.1, 28.58], [0.0, 0.0, 28.91], [2.1, 2.1, 30.66], [-6.29, 8.39, 31.05], [0.0, 2.1, 31.05], [-8.36, 8.41, 32.84], [-6.23, 8.46, 34.66], [0.01, 2.12, 34.85], [-6.22, 10.53, 35.05], [-8.33, 8.43, 36.77], [2.31, 2.47, 37.11], [-2.1, 2.1, 7.04], [0.0, 4.19, 7.36], [-2.1, 2.1, 9.1], [2.1, 4.19, 9.5], [-0.0, 6.29, 9.49], [-0.0, 4.19, 11.31], [2.1, 4.19, 13.12], [0.0, 6.29, 13.12], [-2.1, 2.1, 13.51], [0.0, 4.19, 15.26], [2.1, 6.29, 15.6], [0.0, 4.19, 17.8], [2.1, 6.29, 18.14], [0.0, 4.19, 19.89], [0.0, 6.29, 20.28], [2.1, 4.19, 20.28], [2.1, 6.29, 22.09], [0.0, 6.29, 23.89], [2.1, 4.19, 23.89], [0.0, 4.19, 24.29], [2.1, 6.29, 26.03], [0.0, 4.19, 26.37], [-2.1, 2.1, 28.58], [0.0, 4.19, 28.91], [2.1, 6.29, 30.66], [2.1, 4.19, 31.05], [0.0, 6.29, 31.05], [-0.02, 4.18, 32.84], [2.1, 4.21, 34.54], [-0.08, 6.23, 34.66], [2.05, 6.26, 35.06], [0.07, 4.13, 36.75], [1.76, 6.11, 37.11], [-5.49, 10.72, 53.46], [1.3, 1.84, 53.2], [1.08, 4.16, 53.1], [-4.32, 9.56, 52.88], [-5.89, 9.03, 52.34], [1.03, 2.11, 51.48], [1.5, 3.73, 50.95], [-0.76, 3.91, 50.8], [-6.19, 9.33, 50.63], [-5.72, 10.96, 50.12], [1.24, 4.0, 49.24], [-0.39, 3.54, 48.71], [-5.81, 8.95, 48.57], [2.4, 2.83, 48.42], [0.77, 2.37, 47.89], [-0.65, 3.8, 47.0], [-5.43, 8.58, 46.47], [-5.61, 10.85, 46.32], [0.5, 2.63, 46.18], [0.97, 4.26, 45.64], [-5.69, 8.84, 44.76], [-5.23, 10.47, 44.22], [0.88, 2.26, 44.08], [0.7, 4.53, 43.93], [-4.07, 9.3, 43.4], [-5.51, 10.72, 42.51], [1.26, 1.87, 41.98], [1.08, 4.18, 41.82], [-4.34, 9.56, 41.71], [-5.99, 9.05, 41.16], [0.99, 2.21, 40.26], [1.4, 3.76, 39.66], [-4.02, 9.19, 39.72], [-6.21, 9.29, 39.44], [-5.87, 10.85, 38.74], [-0.25, 7.58, 53.46], [-1.84, 7.08, 53.2], [-2.07, 9.41, 53.1], [0.92, 6.41, 52.88], [-0.65, 5.88, 52.34], [-2.11, 7.35, 51.48], [-1.64, 8.98, 50.95], [-3.91, 9.15, 50.8], [-0.95, 6.19, 50.63], [-0.48, 7.81, 50.12], [-1.9, 9.24, 49.24], [-3.53, 8.78, 48.71], [-0.57, 5.81, 48.57], [-0.75, 8.07, 48.42], [-2.38, 7.61, 47.89], [-3.8, 9.04, 47.0], [-0.19, 5.43, 46.47], [-0.37, 7.7, 46.32], [-2.64, 7.87, 46.18], [-2.18, 9.51, 45.64], [-0.45, 5.69, 44.76], [0.01, 7.33, 44.22], [-2.26, 7.5, 44.08], [-2.44, 9.77, 43.93], [1.17, 6.16, 43.4], [-0.23, 7.59, 42.51], [-1.88, 7.12, 41.98], [-2.01, 9.4, 41.81], [0.92, 6.45, 41.71], [-0.67, 5.99, 41.16], [-2.21, 7.39, 40.26], [-1.58, 8.94, 39.73], [1.54, 5.98, 39.16], [-0.91, 6.2, 39.44], [-0.39, 7.75, 39.45], [-7.58, 8.63, 53.46], [3.4, 3.93, 53.2], [-1.02, 2.07, 53.1], [-6.42, 7.46, 52.88], [-3.79, 11.13, 52.34], [3.13, 4.2, 51.48], [-0.59, 1.64, 50.95], [1.33, 6.0, 50.8], [-4.09, 11.43, 50.63], [-7.82, 8.86, 50.12], [-0.85, 1.9, 49.24], [1.71, 5.63, 48.71], [-3.71, 11.05, 48.57], [0.3, 0.73, 48.42], [2.86, 4.46, 47.89], [1.44, 5.9, 47.0], [-3.33, 10.68, 46.47], [-7.7, 8.75, 46.32], [2.6, 4.73, 46.18], [-1.13, 2.17, 45.64], [-3.6, 10.94, 44.76], [-7.32, 8.38, 44.22], [2.98, 4.36, 44.08], [-1.39, 2.43, 43.93], [-6.17, 7.21, 43.4], [-7.59, 8.62, 42.51], [3.33, 3.95, 41.97], [-1.02, 2.01, 41.81], [-6.45, 7.46, 41.71], [-3.86, 11.19, 41.16], [2.99, 4.14, 40.21], [-0.56, 1.57, 39.73], [-5.99, 6.84, 39.16], [-4.16, 11.4, 39.41], [-7.75, 8.77, 39.45], [-2.34, 5.48, 53.46], [-3.94, 4.98, 53.2], [-4.16, 7.31, 53.1], [-1.18, 4.32, 52.88], [-2.74, 3.79, 52.34], [-4.21, 5.25, 51.48], [-3.74, 6.88, 50.95], [-6.01, 7.05, 50.8], [-3.05, 4.09, 50.63], [-2.58, 5.72, 50.12], [-4.0, 7.14, 49.24], [-5.63, 6.68, 48.71], [-2.66, 3.71, 48.57], [-2.84, 5.97, 48.42], [-4.48, 5.51, 47.89], [-5.89, 6.94, 47.0], [-2.28, 3.34, 46.47], [-2.46, 5.6, 46.32], [-4.74, 5.77, 46.18], [-4.28, 7.41, 45.64], [-2.55, 3.6, 44.76], [-2.08, 5.23, 44.22], [-4.36, 5.4, 44.08], [-4.54, 7.67, 43.93], [-0.93, 4.06, 43.4], [-2.33, 5.5, 42.51], [-3.95, 5.05, 41.97], [-4.19, 7.3, 41.82], [-1.18, 4.34, 41.71], [-2.81, 3.86, 41.16], [-4.14, 5.39, 40.21], [-3.76, 6.98, 39.66], [-0.81, 4.01, 39.72], [-3.02, 4.15, 39.41], [-2.47, 5.87, 38.74]], "largest_force_eV_per_A": 0.036}, "notes_on_the_results": {"warnings": ["In r²SCAN's narrower gaps the two crystals' bands overlap, so charge that passes between them may make the offsets too small."]}, "run_times": ["structure search with the learned potential PET-MAD and D3 (272 atoms): 527 s on 16 vCPUs (AMD EPYC).", "r²SCAN+rVV10 potentials and edges of a bulk crystal in our DFT code, 2 runs (5 to 11 atoms): 4 to 12 s each on 16 vCPUs (AMD EPYC).", "HSE06 band edges of a bulk crystal in our DFT code, 2 runs (5 to 11 atoms): 5 to 8 s each on 16 vCPUs (AMD EPYC).", "r²SCAN+rVV10 relaxation of a slab in our DFT code, 3 runs (132 to 272 atoms): 126 to 2,291 s each on 16 vCPUs (Intel Xeon).", "r²SCAN+rVV10 single point of a slab in our DFT code, 3 runs (132 to 272 atoms): 60 to 449 s each on 16 vCPUs (Intel Xeon)."]}